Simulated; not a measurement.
{"property": "ideal tensile strength", "host": "RuSi", "host_structure": "B2", "load": "tension along [1 0 0]", "hydrostatic_pressure_GPa": 8, "series": ["The ideal strength of B2 RuSi in tension along [1 0 0], by pressure"], "definition": "The crystal is stretched along [1 0 0], which is z, with its atoms and the other five stresses relaxed. The x axis is along [0 1 0]. The pressure, which is negative in tension, is applied first and kept. Strains are from that state, and stresses are beyond it. The ideal strength is the first peak of the true stress against the engineering strain, along a path that keeps the cell's periodicity and the symmetry that the load leaves. It is an upper bound for a crystal with no defects, and real ones usually fail far below it.", "method": "r²SCAN, PBEsol and RPBE each relaxed the crystal and followed its own path, in VASP 6.6.1 (a patched build), in a cell of 2 atoms with 6,750 k-points and Methfessel–Paxton smearing of 0.2 eV. All values are from plane waves to 600 eV and the PAW datasets Ru_sv_GW and Si. Stresses were corrected for the basis's Pulay stress. An optimiser of ours relaxed whatever the load's symmetry leaves free, until what was left should change the stress by about 1% or 0.02 GPa, though a point, even the peak, can be some 6% high where the crystal is about to give way. The highest point was then nudged, within that symmetry, and relaxed again more tightly. A fall of under 2% or 0.12 GPa isn't counted as a peak. The peak is the highest calculated point, so its strain can be off by half a step, and its stress can be about 2% low. The runs had no spin, and at the highest stress a start from parallel moments found no lower state. r²SCAN's path was tested near its highest stress, and further back if it was unstable there. The test took the phonons by finite displacements (Phonopy), at the 16 wavevectors of a supercell of 32 atoms with 216 k-points, and long waves in every direction from the elastic constants under that stress. It misses instabilities at other wavevectors, and any that has healed by that strain. Wavevectors are in the conventional cell's reciprocal vectors. There is no spin–orbit coupling, zero-point motion or temperature.", "known_errors": "Values of this sort haven't been checked against measurements. In a sample of cases, a finer k-mesh with less smearing moved most peaks by under 1%, but several metals' by up to 7%. Where a curve pauses, the mesh can also decide whether that pause counts as the first peak, and so change the value severalfold. Single points in a second code, our DFT code, on the same structures gave most peak stresses within 2%, and all over 1 GPa within 6%. A metal's first slope is less certain than its peak. ", "peak_stress_GPa": {"r2SCAN": 32.1, "PBEsol": 29.9, "RPBE": 27.7}, "agreement": "The methods span 4.4 GPa, or 15% of their mean size.", "strain_at_the_peak_percent": {"r2SCAN": 10.9, "PBEsol": 10.0, "RPBE": 10.0}, "how_the_path_ends": {"r2SCAN, PBEsol and RPBE": "The stress passes through a smooth peak."}, "earlier_instability": "In r²SCAN the path becomes unstable at about 8.9% strain and 30.8 GPa, which is 96% of its highest stress, by a soft phonon at q = (0, 0.5, 0.5). Beyond that the crystal would leave this path. It may fail there, or turn into a less symmetric form that carries more, which wasn't followed.", "unstrained_crystal": {"space_group": "Pm-3m (221)", "conventional_cell_to_which_the_indices_refer": {"r2SCAN": {"a_ang": 2.887}, "PBEsol": {"a_ang": 2.885}, "RPBE": {"a_ang": 2.918}}, "structure_r2SCAN": {"cell_ang": [[0.0, 0.0, 2.887], [2.887, 0.0, 0.0], [0.0, 2.887, 0.0]], "atoms_ang": ["Ru 0.000 0.000 0.000", "Si 1.444 1.444 1.444"]}}, "path_r2SCAN": {"columns": ["strain_percent", "stress_GPa", "enthalpy_meV_per_atom", "volume_change_percent", "strain_along_x_percent", "strain_along_y_percent", "the_Ru–Ru_bond_that_stretches_most_ang"], "rows": ["0.0 | 0.0 | 0.0 | 0.0 | 0.0 | 0.0 | 2.887", "1.0 | 5.05 | 1.9 | 0.6 | -0.2 | -0.2 | 2.916", "2.5 | 12.0 | 11.5 | 1.4 | -0.5 | -0.5 | 2.959", "5.0 | 22.3 | 43.3 | 2.8 | -1.0 | -1.0 | 3.031", "7.5 | 28.7 | 90.4 | 3.9 | -1.7 | -1.7 | 3.104", "8.8 | 30.7 | 117.1 | 4.3 | -2.1 | -2.1 | 3.14", "10.0 | 31.9 | 145.3 | 4.6 | -2.5 | -2.5 | 3.176", "10.9 | 32.1 | 165.7 | 4.8 | -2.8 | -2.8 | 3.201", "12.5 | 31.4 | 201.7 | 4.9 | -3.4 | -3.4 | 3.248", "15.0 | 29.9 | 254.6 | 5.1 | -4.4 | -4.4 | 3.32"]}, "tests_of_stability_r2SCAN": {"columns": ["strain_percent", "lowest_phonon", "stiffness_of_the_softest_long_wave_GPa"], "rows": ["7.5 | 2.09 THz at q = (0, 0.5, 0.5) | 56.0", "8.8 | 0.76 THz at q = (0, 0.5, 0.5) | 48.0", "10.0 | 2.27i THz at q = (0, 0.5, 0.5) | 25.5"]}, "path_PBEsol_strain_percent_and_stress_GPa": "0.0 0.0; 1.0 4.9; 2.5 11.7; 5.0 21.7; 7.5 28.0; 8.8 29.6; 10.0 29.9; 12.5 29.0", "path_RPBE_strain_percent_and_stress_GPa": "0.0 0.0; 1.0 4.48; 2.5 10.7; 5.0 19.9; 7.5 25.9; 8.8 27.4; 10.0 27.7; 12.5 26.9", "at_the_highest_stress_r2SCAN": {"space_group": "P4/mmm (123)", "stresses_xx_yy_zz_yz_xz_xy_GPa_tension_positive": [-0.01, -0.01, 32.1, 0.0, 0.0, 0.0], "bonds_in_the_cell_with_their_lengths_unstrained_and_here_ang": ["1 Ru–Ru: 2.89 to 3.20", "1 Si–Si: 2.89 to 3.20", "8 Ru–Si: 2.50 to 2.55", "2 Ru–Ru: 2.89 to 2.81", "2 Si–Si: 2.89 to 2.81"], "structure": {"cell_ang": [[0.0, 0.0, 3.201], [2.806, 0.0, 0.0], [0.0, 2.806, 0.0]], "atoms_ang": ["Ru 0.000 0.000 0.000", "Si 1.403 1.403 1.601"]}}, "run_times": ["r²SCAN relaxation of the crystal, in VASP, 2 runs (2 atoms): 73 to 210 s each on 16 vCPUs (AMD EPYC).", "r²SCAN relaxations along the path, in VASP (2 atoms): 745 s on 16 vCPUs (AMD EPYC).", "r²SCAN single point at the peak, and a trial of moments, in VASP (2 atoms): 74 s on 16 vCPUs (AMD EPYC).", "r²SCAN phonons and stiffness of the unstrained crystal, in VASP (32 atoms): 1,200 s on 32 vCPUs (AMD EPYC).", "r²SCAN phonons and stiffness of the strained crystal, in VASP, 3 runs (32 atoms): 2,098 to 2,660 s each on 32 vCPUs (AMD EPYC, Intel Xeon).", "PBEsol relaxation of the crystal, in VASP (2 atoms): 30 s on 16 vCPUs (AMD EPYC).", "PBEsol relaxations along the path, in VASP (2 atoms): 231 s on 16 vCPUs (AMD EPYC).", "RPBE relaxation of the crystal, in VASP (2 atoms): 28 s on 16 vCPUs (AMD EPYC).", "RPBE relaxations along the path, in VASP (2 atoms): 212 s on 16 vCPUs (Intel Xeon)."]}